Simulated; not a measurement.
{"material": "C2/m NbTe₂(20-1) on Pnma Sr₃SiO(100)", "family": "metals on semiconductors and insulators", "design": {"substrate": "Sr3SiO", "film": "NbTe2", "fit": 1}, "method": "One abrupt interface between two stoichiometric slabs in vacuum, at 0 K, with the film strained to the substrate. Indices are on the axes of each space group's standard setting. Each crystal was relaxed beforehand in r²SCAN+rVV10 in VASP. The learned potential PET-MAD ranked its faces and endings, and with D3 chose the arrangement, and but for magnetic metals and some other magnets set the film's thinning and inner displacements and each slab's far face, which DFT holds as they are. r²SCAN+rVV10 in our DFT code (PAW, 480 eV, dipole correction) relaxed up to 6 Å on each side of the interface, and the same atoms of each slab alone, for up to three pairs of endings. The values are those of the pair with the highest work of separation less the cost of its two cuts, which is the potential's less what the bare slabs gain in DFT. Band edges are those of the unstrained bulk crystals in HSE06, plus any spin–orbit shift from r²SCAN in VASP, lined up by the atoms' potentials in each slab's middle, and followed to the interface along any field there.", "check_against_measurements": {"summary": "The barriers were compared with published measurements on 249 pairs, whatever face was measured and with a pair's two barriers related by its measured gap, and were 0.45 eV off for electrons and 0.53 for holes (root mean square), with the largest misses on wide gaps. Their differences between two substrates under one metal beat predicting none, though for electrons only narrowly without the gaps of over 5 eV, but those between two metals on one substrate didn't: they were 0.44 eV off against 0.38, though 70% of those measured at 0.2 eV or more had the right sign. The works were compared with those of 62 pairs, mostly from liquid drops on ceramics or glass and then raised by 28% (the median by which the solid metals' calculated surface energies exceed their liquids' measured surface tensions), and were 0.76 J/m² too high on average, most of all on nitrides, SiC and diamond, and their differences were worse than predicting none (1.04 against 0.54 J/m²). The dipole is unchecked. Where two metals' barriers were calculated to differ by 0.65 eV or more, the measured difference was typically a third of that, so a ranking of metals is the calculation's, and may not hold in real contacts. The 25 electron barriers that were calculated at 0.6 eV or less, with 1.5 eV or more for holes, were 0.5 eV too low on average. About a fifth of the library was added after this comparison: most of its magnets, ordered alloys and semimetals, every crystal of over 24 atoms, and those with Pr, Nd or a noble gas. Eleven electron barriers with those metals, seven of them Cr's, were then 0.77 eV off, or 0.43 without Cr on BN, which was 2.2 eV too low. Three more were stopped unfinished.", "properties": {"electron barrier": {"bar": "missed, with an error in a change of substrate of 0.63 eV, against a bar of 0.40 and 1.31 for predicting no change", "least_change_taken_as_resolved": "0.65 eV"}, "hole barrier": {"bar": "missed, with an error in a change of substrate of 0.80 eV, against a bar of 0.40 and 1.71 for predicting no change", "least_change_taken_as_resolved": "0.8 eV"}}, "failed": {"a barrier's change between two metals on one substrate": "an error of 0.44 eV, against a bar of 0.40 and 0.38 for predicting no change", "work of separation": "an error in a change of 1.04 J/m², against a bar of 0.45 and 0.54 for predicting no change"}}, "known_limit": "Against measurements of liquid metals on crystals with a gap, this method's works of separation did worse than predicting no change. They are those of ideal, clean faces, and can be many times the measured ones, above all on diamond, SiC and nitrides.", "warnings": ["Nothing tests how far the two crystals would react in time, or whether this interface could be grown. Other faces, endings or oxygen contents can give very different values."], "caution": "Some of these results are doubtful; see the notes after them.", "substrate": {"formula": "Sr3SiO", "space_group": "Pnma", "lattice_lengths_A": [7.107, 10.057, 7.12], "face": "(100)", "cells_in_the_ending": 1, "outer_planes_before_relaxing": "Sr₂, Sr₂Si₂O₂ at 1.6 Å", "on_the_relaxed_bare_face": "each element's outermost atom lies at a depth of 0.0 Å for Sr, 1.3 Å for O and 1.5 Å for Si", "hse06_gap_eV": 0.68, "r2scan_rvv10_gap_without_spin_orbit_coupling_eV": 0.47, "spin_orbit_coupling_included": true, "bare_ionisation_energy_eV": 2.04, "bare_electron_affinity_eV": 1.36}, "film": {"formula": "NbTe2", "space_group": "C2/m", "lattice_lengths_A": [14.805, 3.678, 9.427], "face": "(20-1)", "cells_in_the_ending": 1, "outer_planes_before_relaxing": "Te₂, Te at 0.6 Å, Nb₃ at 2.0 Å", "on_the_relaxed_bare_face": "each element's outermost atom lies at a depth of 0.0 Å for Te and 1.9 Å for Nb", "note": "The lattice lengths are the unstrained crystal's, and the bare levels the strained film's.", "bare_work_function_eV": 4.96}, "fit": "4 cells of NbTe₂(20-1) on 2 of Sr₃SiO(100), with [010] along [001], in 143.2 Å² and 212 atoms; the film is strained by +3.3% and −3.2% in the plane and +0.5% along its normal", "values": {"electron_barrier_eV": 0.81, "hole_barrier_eV": -0.12, "work_of_separation_J_per_m2": 0.97, "shortest_distance_across_A": 3.14, "interface_dipole_eV": 2.8}, "standard_errors": {"electron_barrier_eV": 0.2, "hole_barrier_eV": 0.2, "interface_dipole_eV": 0.2}, "definitions": {"electron_barrier_eV": "The substrate's conduction edge less the Fermi level.", "hole_barrier_eV": "The Fermi level less the substrate's valence edge.", "work_of_separation_J_per_m2": "The energy to part the interface into two relaxed slabs, with the film still strained.", "shortest_distance_across_A": "The shortest distance between an atom of the substrate and one of the film.", "interface_dipole_eV": "How far joining raises the film's levels against the substrate's, from where a common vacuum level puts them.", "standard_errors": "Rough allowances for tied endings, a field in a slab, charge in r²SCAN's bands or a semimetal's gap on the k-mesh. They aren't statistical, and leave out the method's own error."}, "search": ["the learned potential PET-MAD, with D3's dispersion, relaxed 32 placings, and has a work of separation of 1.08 J/m² for this one", "Sr₃SiO ends, before relaxing and in one cell of its face, in Sr₂, Sr₂Si₂O₂ at 1.6 Å", "NbTe₂ ends, before relaxing and in one cell of its face, in Te₂, Te at 0.6 Å, Nb₃ at 2.0 Å"], "other_endings": [], "bonding": "shortest distance across 3.14 Å (Te–Sr, the film's atom first); contacts within 1.17 times their covalent radii and 0.7 Å of both atoms' shortest: Te–Sr 11.2 per nm² at 3.14–3.80 Å", "structure": {"cell_A": [[7.12, 0.0, 0.0], [0.0, 20.113, 0.0], [0.0, 0.0, 50.4]], "symbols": "Sr Sr Si Sr O O Sr Si Sr Sr Sr Sr Si Sr O O Sr Si Sr Sr Sr Sr Si Sr O O Sr Si Sr Sr Sr Sr Si Sr O O Sr Si Sr Sr Sr Sr Si Sr O O Sr Si Sr Sr Sr Sr Si Sr O O Sr Si Sr Sr Sr Sr Si Sr O O Sr Si Sr Sr Sr Sr Si Sr O O Sr Si Sr Sr Sr Sr Si Sr O O Sr Si Sr Sr Sr Sr Si Sr O O Sr Si Sr Sr Sr Sr Si Sr O O Sr Si Sr Sr Sr Sr Si Sr O O Sr Si Sr Sr Sr Sr Si Sr O O Sr Si Sr Sr Sr Sr Si Sr O O Sr Si Sr Sr Te Te Te Nb Nb Nb Te Te Te Te Te Te Nb Nb Nb Te Te Te Te Te Te Nb Nb Nb Te Te Te Te Te Te Nb Nb Nb Te Te Te Te Te Te Nb Nb Nb Te Te Te Te Te Te Nb Nb Nb Te Te Te Te Te Te Nb Nb Nb Te Te Te Te Te Te Nb Nb Nb Te Te Te", "substrate_atoms": 140, "positions_from_the_learned_potential_A": [[1.29, 0.06, 6.7], [1.29, 4.97, 6.7], [0.22, 7.54, 8.13], [3.93, 2.52, 7.77], [3.38, 0.05, 7.99], [3.38, 4.97, 7.99], [3.5, 7.54, 8.01], [0.12, 2.51, 8.25], [5.57, 9.89, 9.44], [5.58, 5.19, 9.44], [2.04, 0.25, 10.05], [2.04, 4.78, 10.05], [3.63, 7.54, 11.4], [6.74, 2.51, 11.53], [7.11, 0.01, 11.55], [7.11, 5.01, 11.55], [0.33, 7.54, 11.52], [3.57, 2.52, 11.71], [5.16, 9.77, 13.12], [5.16, 5.32, 13.12], [1.6, 0.29, 13.48], [1.6, 4.74, 13.48], [7.1, 7.54, 14.96], [3.96, 2.51, 15.03], [3.56, 0.0, 15.08], [3.56, 5.03, 15.08], [3.16, 7.54, 15.12], [0.02, 2.51, 15.19], [5.52, 9.77, 16.68], [5.52, 5.32, 16.68], [1.96, 0.29, 17.03], [1.96, 4.74, 17.03], [3.58, 7.54, 18.51], [6.72, 2.51, 18.59], [0.0, 0.0, 18.63], [0.0, 5.03, 18.63], [0.4, 7.54, 18.67], [3.54, 2.51, 18.75], [5.16, 9.77, 20.23], [5.16, 5.32, 20.23], [1.6, 0.29, 20.58], [1.6, 4.74, 20.58], [7.1, 7.54, 22.07], [3.96, 2.51, 22.14], [3.56, 0.0, 22.18], [3.56, 5.03, 22.18], [3.16, 7.54, 22.23], [0.02, 2.51, 22.3], [5.52, 9.77, 23.78], [5.52, 5.32, 23.78], [1.96, 0.29, 24.14], [1.96, 4.74, 24.14], [3.59, 7.55, 25.48], [6.83, 2.5, 25.78], [0.02, 20.1, 25.7], [0.02, 5.03, 25.68], [0.36, 7.53, 25.73], [3.55, 2.51, 25.73], [5.15, 9.84, 27.46], [5.08, 5.22, 27.3], [1.62, 0.17, 27.94], [1.63, 4.85, 27.88], [7.09, 7.58, 28.87], [3.57, 2.57, 29.89], [3.69, 20.04, 29.37], [3.72, 5.07, 29.3], [3.16, 7.65, 29.74], [6.87, 2.51, 29.06], [6.99, 9.97, 30.95], [5.92, 5.29, 30.6], [1.29, 10.12, 6.7], [1.29, 15.02, 6.7], [0.22, 17.6, 8.13], [3.93, 12.57, 7.77], [3.38, 10.11, 7.99], [3.38, 15.03, 7.99], [3.5, 17.6, 8.01], [0.12, 12.57, 8.25], [5.57, 19.95, 9.44], [5.58, 15.25, 9.44], [2.04, 10.3, 10.05], [2.04, 14.84, 10.05], [3.63, 17.6, 11.4], [6.74, 12.57, 11.53], [7.11, 10.07, 11.55], [7.11, 15.07, 11.55], [0.33, 17.6, 11.52], [3.57, 12.57, 11.71], [5.16, 19.82, 13.12], [5.16, 15.38, 13.12], [1.6, 10.35, 13.48], [1.6, 14.79, 13.48], [7.1, 17.6, 14.96], [3.96, 12.57, 15.03], [3.56, 10.06, 15.08], [3.56, 15.08, 15.08], [3.16, 17.6, 15.12], [0.02, 12.57, 15.19], [5.52, 19.82, 16.68], [5.52, 15.38, 16.68], [1.96, 10.35, 17.03], [1.96, 14.79, 17.03], [3.58, 17.6, 18.51], [6.72, 12.57, 18.59], [0.0, 10.06, 18.63], [0.0, 15.08, 18.63], [0.4, 17.6, 18.67], [3.54, 12.57, 18.75], [5.16, 19.82, 20.23], [5.16, 15.38, 20.23], [1.6, 10.35, 20.58], [1.6, 14.79, 20.58], [7.1, 17.6, 22.07], [3.96, 12.57, 22.14], [3.56, 10.06, 22.18], [3.56, 15.08, 22.18], [3.16, 17.6, 22.23], [0.02, 12.57, 22.3], [5.52, 19.82, 23.78], [5.52, 15.38, 23.78], [1.96, 10.35, 24.14], [1.96, 14.79, 24.14], [3.59, 17.61, 25.47], [6.77, 12.58, 25.74], [0.01, 10.05, 25.63], [0.02, 15.09, 25.67], [0.4, 17.61, 25.79], [3.55, 12.58, 25.71], [5.1, 19.89, 27.38], [5.08, 15.33, 27.3], [1.62, 10.24, 27.63], [1.65, 14.86, 27.87], [7.07, 17.58, 28.95], [3.57, 12.35, 29.77], [3.44, 10.01, 29.16], [3.7, 15.15, 29.28], [3.1, 17.55, 29.87], [6.9, 12.5, 28.99], [5.83, 19.91, 30.8], [5.89, 15.09, 30.58], [5.48, 14.45, 43.7], [0.13, 11.26, 43.67], [5.48, 7.8, 43.19], [0.14, 15.21, 41.77], [5.47, 12.33, 41.74], [0.14, 9.46, 41.7], [0.13, 6.8, 40.3], [0.14, 13.37, 39.82], [5.48, 10.21, 39.78], [5.49, 7.92, 36.9], [5.48, 14.85, 36.89], [0.16, 11.35, 36.47], [0.28, 8.74, 35.07], [2.04, 5.79, 34.96], [5.35, 12.94, 35.05], [5.42, 10.33, 33.72], [0.16, 6.92, 33.14], [0.15, 13.63, 33.18], [3.7, 4.39, 43.7], [5.47, 1.21, 43.67], [3.7, 17.86, 43.19], [5.48, 5.15, 41.77], [3.69, 2.28, 41.74], [5.48, 19.51, 41.7], [5.48, 16.86, 40.3], [5.48, 3.31, 39.82], [3.7, 0.16, 39.78], [3.7, 17.9, 37.03], [3.71, 4.73, 36.95], [5.46, 1.3, 36.45], [5.35, 18.81, 35.09], [0.26, 15.88, 34.98], [3.54, 2.89, 35.01], [3.67, 0.3, 33.48], [5.45, 17.01, 33.13], [5.46, 3.5, 33.18], [1.92, 14.45, 43.7], [3.69, 11.26, 43.67], [1.92, 7.8, 43.19], [3.7, 15.21, 41.77], [1.91, 12.33, 41.74], [3.7, 9.46, 41.7], [3.69, 6.8, 40.3], [3.7, 13.37, 39.82], [1.92, 10.21, 39.78], [1.91, 7.82, 37.03], [1.9, 14.8, 36.97], [3.67, 11.28, 36.57], [3.58, 8.65, 35.07], [5.35, 5.81, 34.97], [2.04, 12.96, 35.01], [1.97, 10.38, 33.5], [3.73, 6.9, 32.99], [3.72, 13.75, 33.0], [0.14, 4.39, 43.7], [1.91, 1.21, 43.67], [0.14, 17.86, 43.19], [1.92, 5.15, 41.77], [0.13, 2.28, 41.74], [1.92, 19.51, 41.7], [1.91, 16.86, 40.3], [1.92, 3.31, 39.82], [0.14, 0.16, 39.78], [0.13, 17.98, 36.91], [0.13, 4.78, 36.87], [1.93, 1.21, 36.56], [2.03, 18.7, 35.06], [3.58, 15.85, 34.98], [0.28, 2.87, 35.02], [0.19, 0.26, 33.7], [1.88, 16.95, 32.99], [1.89, 3.68, 32.96]], "relaxed_positions_A": [[1.29, 0.06, 6.7], [1.29, 4.97, 6.7], [0.22, 7.54, 8.13], [3.93, 2.52, 7.77], [3.38, 0.05, 7.99], [3.38, 4.97, 7.99], [3.5, 7.54, 8.01], [0.12, 2.51, 8.25], [5.57, 9.89, 9.44], [5.58, 5.19, 9.44], [2.04, 0.25, 10.05], [2.04, 4.78, 10.05], [3.63, 7.54, 11.4], [6.74, 2.51, 11.53], [7.11, 0.01, 11.55], [7.11, 5.01, 11.55], [0.33, 7.54, 11.52], [3.57, 2.52, 11.71], [5.16, 9.77, 13.12], [5.16, 5.32, 13.12], [1.6, 0.29, 13.48], [1.6, 4.74, 13.48], [7.1, 7.54, 14.96], [3.96, 2.51, 15.03], [3.56, 0.0, 15.08], [3.56, 5.03, 15.08], [3.16, 7.54, 15.12], [0.02, 2.51, 15.19], [5.52, 9.77, 16.68], [5.52, 5.32, 16.68], [1.96, 0.29, 17.03], [1.96, 4.74, 17.03], [3.58, 7.54, 18.51], [6.72, 2.51, 18.59], [0.0, 0.0, 18.63], [0.0, 5.03, 18.63], [0.4, 7.54, 18.67], [3.54, 2.51, 18.75], [5.16, 9.77, 20.23], [5.16, 5.32, 20.23], [1.6, 0.29, 20.58], [1.6, 4.74, 20.58], [7.1, 7.54, 22.07], [3.96, 2.51, 22.14], [3.56, 0.0, 22.18], [3.56, 5.03, 22.18], [3.16, 7.54, 22.23], [0.02, 2.51, 22.3], [5.52, 9.77, 23.78], [5.52, 5.32, 23.78], [1.96, 0.29, 24.14], [1.96, 4.74, 24.14], [3.58, 7.55, 25.54], [6.85, 2.5, 25.73], [0.03, 20.11, 25.7], [0.03, 5.02, 25.68], [0.3, 7.54, 25.7], [3.56, 2.52, 25.8], [5.14, 9.88, 27.47], [5.1, 5.19, 27.3], [1.59, 0.17, 27.87], [1.63, 4.9, 27.82], [7.05, 7.58, 28.84], [3.51, 2.58, 29.86], [3.62, 20.07, 29.34], [3.69, 5.08, 29.27], [3.2, 7.65, 29.62], [6.7, 2.52, 28.99], [7.05, 9.88, 30.96], [5.86, 5.34, 30.62], [1.29, 10.12, 6.7], [1.29, 15.02, 6.7], [0.22, 17.6, 8.13], [3.93, 12.57, 7.77], [3.38, 10.11, 7.99], [3.38, 15.03, 7.99], [3.5, 17.6, 8.01], [0.12, 12.57, 8.25], [5.57, 19.95, 9.44], [5.58, 15.25, 9.44], [2.04, 10.3, 10.05], [2.04, 14.84, 10.05], [3.63, 17.6, 11.4], [6.74, 12.57, 11.53], [7.11, 10.07, 11.55], [7.11, 15.07, 11.55], [0.33, 17.6, 11.52], [3.57, 12.57, 11.71], [5.16, 19.82, 13.12], [5.16, 15.38, 13.12], [1.6, 10.35, 13.48], [1.6, 14.79, 13.48], [7.1, 17.6, 14.96], [3.96, 12.57, 15.03], [3.56, 10.06, 15.08], [3.56, 15.08, 15.08], [3.16, 17.6, 15.12], [0.02, 12.57, 15.19], [5.52, 19.82, 16.68], [5.52, 15.38, 16.68], [1.96, 10.35, 17.03], [1.96, 14.79, 17.03], [3.58, 17.6, 18.51], [6.72, 12.57, 18.59], [0.0, 10.06, 18.63], [0.0, 15.08, 18.63], [0.4, 17.6, 18.67], [3.54, 12.57, 18.75], [5.16, 19.82, 20.23], [5.16, 15.38, 20.23], [1.6, 10.35, 20.58], [1.6, 14.79, 20.58], [7.1, 17.6, 22.07], [3.96, 12.57, 22.14], [3.56, 10.06, 22.18], [3.56, 15.08, 22.18], [3.16, 17.6, 22.23], [0.02, 12.57, 22.3], [5.52, 19.82, 23.78], [5.52, 15.38, 23.78], [1.96, 10.35, 24.14], [1.96, 14.79, 24.14], [3.59, 17.61, 25.53], [6.78, 12.58, 25.69], [0.0, 10.06, 25.63], [0.02, 15.08, 25.69], [0.34, 17.6, 25.77], [3.54, 12.58, 25.76], [5.08, 19.94, 27.38], [5.06, 15.26, 27.31], [1.62, 10.24, 27.59], [1.61, 14.85, 27.85], [6.92, 17.59, 28.92], [3.55, 12.33, 29.82], [3.39, 10.03, 29.13], [3.64, 15.14, 29.26], [3.05, 17.56, 29.74], [6.78, 12.49, 28.98], [5.71, 19.91, 30.82], [5.76, 15.13, 30.62], [5.48, 14.6, 43.72], [0.13, 11.42, 43.69], [5.48, 7.95, 43.21], [0.14, 15.36, 41.78], [5.47, 12.48, 41.76], [0.14, 9.61, 41.71], [0.13, 6.96, 40.32], [0.13, 13.52, 39.83], [5.48, 10.37, 39.79], [5.46, 7.9, 36.99], [5.47, 14.95, 36.83], [0.14, 11.38, 36.54], [0.14, 8.78, 35.09], [2.24, 5.81, 35.0], [5.46, 13.0, 35.06], [5.41, 10.42, 33.63], [0.15, 6.86, 33.24], [0.18, 13.75, 33.14], [3.7, 4.54, 43.72], [5.47, 1.36, 43.69], [3.7, 18.01, 43.21], [5.48, 5.3, 41.78], [3.69, 2.43, 41.76], [5.48, 19.66, 41.71], [5.47, 17.01, 40.32], [5.47, 3.46, 39.83], [3.7, 0.31, 39.79], [3.69, 17.96, 37.02], [3.7, 4.73, 37.09], [5.47, 1.33, 36.57], [5.48, 18.86, 35.15], [0.45, 15.92, 35.02], [3.63, 2.92, 35.1], [3.69, 0.35, 33.57], [5.46, 17.0, 33.26], [5.44, 3.58, 33.18], [1.92, 14.6, 43.72], [3.69, 11.42, 43.69], [1.92, 7.95, 43.21], [3.7, 15.36, 41.78], [1.91, 12.48, 41.76], [3.7, 9.61, 41.71], [3.69, 6.96, 40.32], [3.69, 13.52, 39.83], [1.92, 10.37, 39.79], [1.91, 7.9, 36.99], [1.91, 14.78, 37.08], [3.7, 11.34, 36.56], [3.69, 8.72, 35.08], [5.15, 5.85, 35.01], [1.94, 12.99, 35.07], [1.94, 10.41, 33.56], [3.69, 7.04, 32.93], [3.69, 13.78, 33.09], [0.14, 4.54, 43.72], [1.91, 1.36, 43.69], [0.14, 18.01, 43.21], [1.92, 5.3, 41.78], [0.13, 2.43, 41.76], [1.92, 19.66, 41.71], [1.91, 17.01, 40.32], [1.91, 3.46, 39.83], [0.14, 0.31, 39.79], [0.16, 17.95, 37.03], [0.14, 4.89, 36.82], [1.91, 1.28, 36.59], [1.92, 18.79, 35.1], [3.37, 15.9, 35.02], [0.2, 2.92, 35.07], [0.19, 0.35, 33.64], [1.92, 17.11, 32.95], [1.92, 3.71, 33.06]], "largest_force_eV_per_A": 0.043}, "notes_on_the_results": {"warnings": ["The Fermi level has reached r²SCAN's own valence band, whose carriers hold it back, so the barriers are less sure. The edges are read just behind the relaxed atoms.", "A negative barrier's size isn't reliable, since the edges were corrected after the charge had settled, and the k-mesh misses the band's extremum. It means that there is little or no barrier, and that the other is about the gap.", "The joined cell has rearranged, moving an atom of Sr in Sr₃SiO by 1.5 Å, and another search could end elsewhere.", "The crystals have begun to react or mix, and the values include that. These atoms have lost at least half of their shortest bonds to their own crystal, and are bonded to the other: 1 Sr of Sr₃SiO (from O to Te)."]}, "run_times": ["structure search with the learned potential PET-MAD and D3 (212 atoms): 422 s on 16 vCPUs (AMD EPYC).", "r²SCAN+rVV10 potentials and edges of a bulk crystal in our DFT code (20 atoms): 8 s on 16 vCPUs (AMD EPYC).", "HSE06 band edges of a bulk crystal in our DFT code (20 atoms): 11 s on 60 vCPUs (AMD EPYC).", "r²SCAN+rVV10 relaxation of a slab in our DFT code, 4 runs (72 to 212 atoms): 127 to 3,606 s each on 16 vCPUs (AMD EPYC).", "r²SCAN+rVV10 single point of a slab in our DFT code (212 atoms): 761 s on 60 vCPUs (Intel Xeon).", "r²SCAN+rVV10 single point of a slab in our DFT code, 2 runs (72 to 140 atoms): 79 to 300 s each on 16 vCPUs (AMD EPYC)."]}